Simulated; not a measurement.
{"formula": "Sr3Mo2N6", "space_group": "Imm2", "property": "band gap", "method": {"name": "HSE06, without phonons or spin–orbit coupling, but for the values that name the coupling", "program": "dft", "known_error": "In our tests on 150 semiconductors to which it gave 1 to 4 eV, HSE06 missed the measured gap by 0.3 eV on average, and was up to about 1 eV too narrow in ionic ones."}, "notes": ["HSE06's band edges were sought on its k-mesh, at points where the ground state's bands lie at or near their edges, and where its own levels pointed to a narrower gap. So a place that symmetry doesn't fix is usually taken from those bands, and is only rough.", "Coordinates of k are in the reciprocal axes of the conventional cell."], "caution": "The crystal's structure or ground state is in some doubt; see the notes after the results.", "values": {"band_gap_eV": 2.01, "gap_type": "indirect", "valence_top_at": "near k = (0.27, 0.79, 0.48)", "conduction_bottom_at": "zone-boundary point k = (0.5, 0.5, 0)", "least_direct_gap_eV": 2.29, "least_direct_gap_at": "zone-boundary point k = (0.5, 0.5, 0)", "band_gap_with_spin_orbit_eV": 2.0}, "structure": {"cell": {"a": 3.575, "b": 20.623, "c": 4.77}, "sites": [["Sr", "2a", 0, 0, 0], ["Sr", "4d", 0, 0.1836, 0.0738], ["Mo", "4d", 0, 0.3939, 0.0537], ["N", "4d", 0, 0.0765, 0.439], ["N", "4d", 0, 0.3074, 0.9941], ["N", "4d", 0, 0.4054, 0.4257]], "relaxed_in": "r²SCAN", "starting_structure": "a guess, made by putting other elements into another crystal's structure, and relaxing or resizing it with learned potentials"}, "ground_state": {"method": "r²SCAN", "program": "dft", "energy_above_hull_meV_per_atom": 0, "band_gap_eV": 1.43, "magnetic_order": "none"}, "notes_on_the_results": {"notes": ["The gap with spin–orbit coupling is HSE06's, less the 0.01 eV that the coupling takes from the gap in r²SCAN on this structure.", "The remaining notes are on the crystal's structure and ground state.", "The crystal's relaxation moved far from the starting structure.", "The crystal's relaxation began in space group C2 with 11 atoms in the primitive cell, and ended within 0.03 Å of the higher symmetry of space group Imm2."]}, "run_times": {"this_property": ["HSE06 single point with band energies (11 atoms, 120 k-points, bands at 3 k-points): 47 s on 16 vCPUs (AMD EPYC).", "r²SCAN+SOC single point with band energies (11 atoms, 64 k-points, with a search for the band edges over many further k-points): 32 s on 16 vCPUs (AMD EPYC).", "Together these used 21 vCPU-minutes.", "Of these, the runs added for a study of the band edges with spin–orbit coupling (methods run: r²SCAN+SOC) used 8.5 vCPU-minutes.", "A calculation may also rest on runs that weren't added for it."]}}